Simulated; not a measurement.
{"material": "Ruddlesden–Popper Ba₂SnO₄, stress-free", "wanted": "its energy against competing phases", "series": ["Ruddlesden–Popper A₂SnO₄, stress-free: A changes", "Ruddlesden–Popper Ba₂MO₄, stress-free: M changes", "Ruddlesden–Popper Baₙ₊₁SnₙO₃ₙ₊₁, stress-free: n changes"], "method": "Plane-wave PAW DFT in VASP 6.6.1 (a patched build, r10), at 0 K and without spin, in a neutral periodic cell, Ba₈Sn₄O₁₆. It has a cutoff of 600 eV, mostly the GW potentials, a correction for Pulay stress, and 8 k-points, moved a quarter of a step off Γ. The learned potential PET-MAD searched for distortions from 34 shaken starts, and PBEsol relaxed its lowest minimum. Each functional relaxed the atoms and the lattice itself, and went on downhill wherever a vibration at Γ was unstable, alone or with a strain, whose stiffness was taken from the learned potential. So only distortions with this cell's period were tried. Each other phase has its own search and relaxations, in a cell and on a k-mesh of its own. HSE06's energies are for the r²SCAN+rVV10 structures, as PBEsol's on a fine k-mesh plus the hybrid's change from it on a coarse one.", "definitions": "A formula unit is that of the undoped host, Ba₂SnO₄, with its share of any added or missing atoms. Energies have no zero-point or thermal part, and no surfaces. A cell's framework is the bonds of the cations on Sn's sites, up to 1.3 times each one's mean length. The cell counts as its phase while it keeps most of the ideal framework's bonds, gains few others, and keeps roughly its shape, so it may be tilted, distorted, or rebuilt around a dopant. Coordinations are Hoppe's effective ones. Other compounds of these elements, which weren't tried, may lie lower.", "known_errors": ["These energies have no check against measurements for such oxides.", "In four cases, finer k-meshes moved these energies by up to 1.5 meV per formula unit (6% of that difference), and HSE06's by up to 4 meV (1% of that one).", "The learned potential slightly favours polar forms. Of the first 135 cells that were searched again from another seed, two ended lower, by 1 and 4 meV per formula unit. "], "a_formula_unit_could_split_into": {"perovskite BaSnO₃": 1.0, "rock-salt BaO": 1.0}, "its energy over the compounds into which it could split, in meV per formula unit": {"r²SCAN+rVV10": -427.7, "PBEsol": -478.5, "LDA": -460.3, "HSE06": -454.7, "methods_agree_on_the_sign": "yes"}, "each_phase_in_r²SCAN+rVV10": {"Ruddlesden–Popper": {"space_group": "I4/mmm", "a_b_c_A": [4.144, 4.144, 13.277], "volume_per_formula_unit_A3": 113.98, "mean_bond_A_and_coordination": {"Ba": [2.839, 8.7], "Sn": [2.07, 6.0]}, "framework's_bonds": {"ideal": 24, "lost": 0, "new": 0}, "largest_shift_from_an_ideal_site_A": 0.05, "HSE06_gap_eV": 4.48}, "perovskite BaSnO₃": {"space_group": "Pm-3m", "a_b_c_A": [4.121, 4.121, 4.121], "volume_per_formula_unit_A3": 69.98, "mean_bond_A_and_coordination": {"Ba": [2.914, 12.0], "Sn": [2.06, 6.0]}, "framework's_bonds": {"ideal": 24, "lost": 0, "new": 0}, "largest_shift_from_an_ideal_site_A": 0.0, "HSE06_gap_eV": 2.63}, "rock-salt BaO": {"space_group": "Fm-3m", "a_b_c_A": [5.521, 5.521, 5.521], "volume_per_formula_unit_A3": 42.08, "mean_bond_A_and_coordination": {"Ba": [2.761, 6.0]}, "framework's_bonds": {"ideal": 48, "lost": 0, "new": 0}, "largest_shift_from_an_ideal_site_A": 0.0, "HSE06_gap_eV": 3.31}}, "run_times": ["a search with the learned potential PET-MAD, 3 runs (16 to 28 atoms): 40 to 80 s each on 16 vCPUs (AMD EPYC).", "PBEsol relaxation in VASP, 7 runs (16 to 28 atoms): 140 to 621 s each on 16 vCPUs (AMD EPYC, Intel Xeon).", "PBEsol forces on displaced atoms in VASP, 4 runs (16 to 28 atoms): 486 to 1,005 s each on 16 vCPUs (AMD EPYC).", "r²SCAN+rVV10 relaxation in VASP, 3 runs (16 to 28 atoms): 1,218 to 1,825 s each on 16 vCPUs (AMD EPYC).", "PBEsol permittivity and Born charges by perturbation theory in VASP, 4 runs (16 to 28 atoms): 1,070 to 1,947 s each on 16 vCPUs (AMD EPYC, Intel Xeon).", "r²SCAN+rVV10 forces on displaced atoms in VASP, 6 runs (16 to 28 atoms): 663 to 1,448 s each on 16 vCPUs (AMD EPYC, Intel Xeon).", "r²SCAN+rVV10 relaxation under constant forces in VASP (28 atoms): 1,198 s on 16 vCPUs (AMD EPYC).", "r²SCAN+rVV10 levels on a fine mesh in VASP (28 atoms): 479 s on 16 vCPUs (AMD EPYC).", "PBEsol relaxation under constant forces in VASP (28 atoms): 161 s on 16 vCPUs (Intel Xeon).", "PBEsol levels on a fine mesh in VASP, 4 runs (16 to 28 atoms): 127 to 315 s each on 16 vCPUs (AMD EPYC, Intel Xeon).", "LDA relaxation in VASP, 3 runs (16 to 28 atoms): 287 to 386 s each on 16 vCPUs (AMD EPYC).", "LDA forces on displaced atoms in VASP, 3 runs (16 to 28 atoms): 438 to 568 s each on 16 vCPUs (AMD EPYC).", "LDA permittivity and Born charges by perturbation theory in VASP (28 atoms): 1,618 s on 16 vCPUs (AMD EPYC).", "LDA relaxation under constant forces in VASP (28 atoms): 145 s on 16 vCPUs (Intel Xeon).", "LDA levels on a fine mesh in VASP (28 atoms): 313 s on 16 vCPUs (AMD EPYC).", "HSE06 single point in VASP, 3 runs (16 to 28 atoms): 446 to 1,431 s each on 32 vCPUs (AMD EPYC).", "dielectric-dependent hybrid single point in VASP (28 atoms): 1,232 s on 32 vCPUs (AMD EPYC).", "PBEsol levels corrected by G₀W₀ in VASP (7 atoms): 2,975 s on 32 vCPUs (Intel Xeon)."]}